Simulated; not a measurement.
{"what": "One Ar atom of 50 eV hits bare Si₀.₅Ge₀.₅(100), with buckled dimers (p(2×2)), at 30° from the normal, as an ion from a plasma would", "aimed_at": "point 2 of an evenly scattered sequence, travelling at 36° from the x axis", "series": "Other records change one of the energy, the projectile, the angle, the aim and the surface.", "method": "Born–Oppenheimer dynamics on r²SCAN forces from plane-wave PAW DFT in VASP, at a cutoff of 400 eV, with the PAW files Si_GW, Ge_d, H_GW and Ar_GW, the Γ point, Gaussian smearing of 0.08 eV and no dipole correction. Our script moved the atoms by velocity Verlet, with a varying time step. The slab was relaxed in r²SCAN, to forces of 0.04 eV/Å, and starts at rest, with no thermal or zero-point motion. The Ar arrives as a neutral atom with 50 eV far from the surface, and stands for an ion that has been neutralised on its way in. The atoms at the slab's back are on weak springs, with friction and a mass of at least 16 daltons, so that they take up the shock as a deep solid would. Atoms over 6.3 Å to the side of the first contact have a weaker friction, which takes up what would have spread sideways, unless the projectile has touched them or they're off their sites. Spin-polarised states are tried as atoms come loose. They're also tried every 70 steps while a bond is broken. If a trial's state is lower, and the atom or group that gains the moment is loose, that gets the difference back as motion, having been pulled back by too high a state. Otherwise the difference is lost. Whatever comes clear of the slab is taken out of the cell, and its energy is corrected for the rest of its way by calculating it and the slab apart. The run ends 60 fs after the last atom had 1 eV or was on its way out, or at a limit of time or steps. It goes on for up to 510 fs after the hardest collision while a halogen, or a projectile heavier than He, is driven in and most of the energy is potential, since it may then rebound. If a bond has changed, an atom other than H is over 2 Å from its place, or the slab has gained or lost an atom, it's then relaxed with its back held, which is a sudden quench.", "surface": "The slab was cut from the bulk crystal, with 7 atomic layers and an H-capped back. The lowest 2 layers and their H are held. The alloy is one random arrangement, with each layer half Ge and every dimer Si–Ge, whereas Ge gathers at a real face. For this impact it was repeated sideways, to 2 times the area. The cell is Ge₅₆Si₅₆H₃₂, over 245 Å², and 9.5 Å thick. Here only 64 atoms count as its back, and the rest are free.", "known_errors": "This is one trajectory, and no yield or mean. The first collision changes smoothly with the aim and the energy, but what leaves and what damage stays can change wholly with a shift of a few tenths of an Å, as a real surface's vibrations would bring. The surface is undamaged, where one under a plasma is soon disordered. The electrons stay in their ground state, so an ion's neutralisation energy and any heating of the electrons are left out. Along the part of its path that lies no more than 1 Å outside the slab, Lindhard and Scharff's formula puts the projectile's loss to them at 3.7 eV (7% of its energy), which is only a rough guide for so slow an atom. The usual cells' sizes and frictions were tested with the learned potential NEP89 and a ZBL repulsion, on 780 impacts of Ar at 25 to 75 eV on 13 surfaces, against cells of about 800 to 1,500 atoms, which for the amorphous ones were wider but no deeper. The projectile's fate was the same in 97%, and the energy that it kept differed by a mean 0.4% of the impact's. Where either cell lost an atom off its top, both lost as many in about 70%. The counts of broken bonds differed by 28% of their mean. This sort of impact hasn't been checked against measurements.", "depths": "Depths count down from the host's top, which is the highest atom of its own elements in the slab at rest, outside any loose molecule, and are negative above that. Bonds are judged by distance.", "first_atoms_near_the_line_of_flight_in_r²SCAN": [{"atom": "Ge", "depth_Å": 1.46, "off_the_line_by_Å": 1.6, "bonded_to": "3 Ge and 1 Si", "its_shortest_bond_Å": 2.35, "Bader_charge_e": -0.14}, {"atom": "Ge", "depth_Å": 2.89, "off_the_line_by_Å": 0.75, "bonded_to": "2 Ge and 2 Si", "its_shortest_bond_Å": 2.42, "Bader_charge_e": -0.14}, {"atom": "Si", "depth_Å": 4.3, "off_the_line_by_Å": 0.37, "bonded_to": "3 Ge and 1 Si", "its_shortest_bond_Å": 2.36, "Bader_charge_e": 0.31}, {"atom": "Ge", "depth_Å": 5.75, "off_the_line_by_Å": 1.91, "bonded_to": "2 Ge and 2 Si", "its_shortest_bond_Å": 2.36, "Bader_charge_e": -0.23}], "outcome_in_r²SCAN": "The Ar is reflected, and keeps 15.59 eV (31.2% of its energy). Nothing else leaves within 517 fs. No bond is left broken or new.", "the_trajectory_in_r²SCAN": {"fs": 517, "steps": 229, "the_projectile's_greatest_depth_Å": 1.67, "its_closest_approaches_Å": {"Ge": 1.43, "Si": 2.09}, "falls_to_a_lower_electronic_state": ["0.09 eV at 86 fs"], "what_came_clear": [{"what": "Ar", "through": "the top", "clear_after_fs": 129, "kinetic_energy_far_away_eV": 15.59, "degrees_from_the_normal": 42, "turned_by_degrees": 111, "cost_of_the_rest_of_its_way_when_taken_out_eV": 0.02}], "greatest_kinetic_energy_of_one_of_the_slab's_atoms_eV": {"Si": {"in_the_trajectory": 0.77, "from_a_head-on_collision_of_two_free_atoms": 48.48}, "Ge": {"in_the_trajectory": 21.59, "from_a_head-on_collision_of_two_free_atoms": 45.79}}, "where_the_energy_is_at_the_end_eV": {"the_motion_of_all_that_left": 15.59, "the_motion_of_all_that_stayed": 4.02, "potential_energy": 7.6, "taken_up_by_friction": 22.86, "lost_in_changes_of_electronic_state": 0.09, "lost_by_the_total's_error": -0.17}, "some_steps": {"columns": ["fs", "the projectile's depth, Å", "its kinetic energy, eV", "its nearest atom, Å", "the slab's kinetic energy, eV", "the potential energy, eV"], "rows": [[0.8, -2.12, 50.04, "Si 3.80", 0.0, -0.04], [5.0, -1.56, 50.0, "Si 3.39", 0.0, 0.0], [9.2, -0.99, 49.8, "Si 3.07", 0.0, 0.22], [13.4, -0.43, 49.1, "Ge 2.70", 0.0, 0.94], [17.7, 0.13, 47.13, "Ge 2.22", 0.03, 2.89], [22.0, 0.68, 42.04, "Ge 1.88", 0.21, 7.8], [26.8, 1.22, 32.75, "Ge 1.74", 1.39, 15.89], [31.3, 1.59, 16.55, "Ge 1.43", 7.52, 26.15], [49.0, 1.35, 16.82, "Si 2.60", 24.31, 8.94], [72.0, 0.5, 13.6, "Si 2.14", 22.14, 14.29], [103.2, -1.3, 15.1, "Ge 2.71", 10.0, 19.21], [125.8, -2.76, 15.61, "Ge 4.07", 5.96, 17.42], [166.2, null, null, null, 5.24, 15.25], [502.2, null, null, null, 4.54, 7.41]]}}, "the_hardest_collision": {"about": "The step with the greatest force on the projectile, before anything had left. Its potential energy counts from the slab at rest and the projectile far away, and is a single point in each method on r²SCAN's structures. ", "fs": 31.3, "depth_Å": 1.59, "nearest_atom": "Ge", "distance_Å": 1.43, "r²SCAN_force_eV_per_Å": 71.7, "the_projectile's_kinetic_energy_eV": 16.55, "potential_energy_eV": {"r²SCAN": 26.15, "r²SCAN+rVV10": 25.94, "PBEsol": 24.77, "RPBE": 26.58}, "the_methods'_spread": "1.81 eV, which is 4% of the impact's energy"}, "starting_structure": {"about": "36 atoms at and beneath the first contact, relaxed in r²SCAN. All places are in Cartesian Å, with x and y from the aim, and z from the host's top. The line of flight crosses x = y = 0 at z = 1.96.", "cell": [[11.067, 11.067, 0.0], [-11.067, 11.067, 0.0], [0.0, 0.0, 23.5]], "r²SCAN_gap_on_these_k-points_eV": 0.59, "atoms": ["Ge 1.54 4.29 0.00", "Ge -3.33 3.03 -0.01", "Ge -3.96 -1.21 -0.06", "Ge 2.20 -2.38 -0.07", "Si 4.00 -3.79 -0.92", "Si -1.51 1.67 -0.94", "Si -0.26 5.69 -0.95", "Si 5.28 0.14 -0.97", "Ge -2.41 4.87 -1.45", "Ge 0.65 2.44 -1.46", "Si 3.19 -0.68 -1.54", "Ge 3.24 5.17 -1.72", "Si 0.58 -3.34 -1.74", "Si 6.11 2.18 -1.75", "Si -4.96 2.18 -1.75", "Si -2.31 -0.36 -1.75", "Ge 1.94 0.88 -2.89", "Si -0.87 -1.86 -2.92", "Si 4.69 3.67 -2.97", "Ge -0.87 3.67 -3.10", "Ge 4.64 -1.86 -3.13", "Si -3.65 0.89 -3.23", "Si 1.87 -4.63 -3.23", "Si 3.32 2.29 -4.30", "Ge -2.24 -3.26 -4.31", "Ge 0.49 -0.48 -4.38", "Si 0.53 5.03 -4.48", "Si 6.06 -0.49 -4.49", "Ge -2.31 2.32 -4.57", "Ge 3.24 -3.25 -4.58", "Ge 1.93 3.62 -5.75", "Ge 4.66 0.93 -5.78", "Si -0.87 0.90 -5.83", "Si 1.85 -1.84 -5.87", "Ge 0.51 2.29 -7.20", "Ge 3.27 -0.48 -7.20"]}, "run_times": ["r²SCAN relaxation in VASP (144 atoms): 4,425 s on 32 vCPUs (AMD EPYC).", "single points of a free atom or molecule in VASP, in several spin states (r²SCAN) (1 atoms): 32 s on 16 vCPUs (AMD EPYC).", "a leg of a r²SCAN trajectory in VASP, 5 runs (145 atoms): 3,224 to 7,475 s each on 32 vCPUs (AMD EPYC, Intel Xeon).", "single points in VASP (r²SCAN, r²SCAN+rVV10, PBEsol, RPBE), 2 runs (144 to 145 atoms): 660 to 1,728 s each on 32 vCPUs (AMD EPYC, Intel Xeon).", "single points of a free atom or molecule in VASP, in several spin states (r²SCAN, r²SCAN+rVV10, PBEsol, RPBE) (1 atoms): 54 s on 16 vCPUs (AMD EPYC).", "r²SCAN relaxation in VASP, after an impact (144 atoms): 2,369 s on 32 vCPUs (AMD EPYC).", "r²SCAN single point in VASP, with Bader's charges by critic2 (144 atoms): 305 s on 32 vCPUs (AMD EPYC)."]}